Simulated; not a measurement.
{"material": "I-4 Ni₃P(101) on P4bm Ba₂TiSi₂O₈(100)", "family": "metals on semiconductors and insulators", "design": {"substrate": "Ba2TiSi2O8", "film": "Ni3P", "fit": 1}, "method": "One abrupt interface between two stoichiometric slabs in vacuum, at 0 K, with the film strained to the substrate. Indices are on the axes of each space group's standard setting. Each crystal was relaxed beforehand in r²SCAN+rVV10 in VASP. The learned potential PET-MAD ranked its faces and endings, and with D3 chose the arrangement, and but for magnetic metals and some other magnets set the film's thinning and inner displacements and each slab's far face, which DFT holds as they are. r²SCAN+rVV10 in our DFT code (PAW, 480 eV, dipole correction) relaxed up to 6 Å on each side of the interface, and the same atoms of each slab alone, for up to three pairs of endings. The values are those of the pair with the highest work of separation less the cost of its two cuts, which is the potential's less what the bare slabs gain in DFT. Band edges are those of the unstrained bulk crystals in HSE06, plus any spin–orbit shift from r²SCAN in VASP, lined up by the atoms' potentials in each slab's middle, and followed to the interface along any field there.", "check_against_measurements": {"summary": "The barriers were compared with published measurements on 249 pairs, whatever face was measured and with a pair's two barriers related by its measured gap, and were 0.45 eV off for electrons and 0.53 for holes (root mean square), with the largest misses on wide gaps. Their differences between two substrates under one metal beat predicting none, though for electrons only narrowly without the gaps of over 5 eV, but those between two metals on one substrate didn't: they were 0.44 eV off against 0.38, though 70% of those measured at 0.2 eV or more had the right sign. The works were compared with those of 62 pairs, mostly from liquid drops on ceramics or glass and then raised by 28% (the median by which the solid metals' calculated surface energies exceed their liquids' measured surface tensions), and were 0.76 J/m² too high on average, most of all on nitrides, SiC and diamond, and their differences were worse than predicting none (1.04 against 0.54 J/m²). The dipole is unchecked. Where two metals' barriers were calculated to differ by 0.65 eV or more, the measured difference was typically a third of that, so a ranking of metals is the calculation's, and may not hold in real contacts. The 25 electron barriers that were calculated at 0.6 eV or less, with 1.5 eV or more for holes, were 0.5 eV too low on average. About a fifth of the library was added after this comparison: most of its magnets, ordered alloys and semimetals, every crystal of over 24 atoms, and those with Pr, Nd or a noble gas. Eleven electron barriers with those metals, seven of them Cr's, were then 0.77 eV off, or 0.43 without Cr on BN, which was 2.2 eV too low. Three more were stopped unfinished.", "properties": {"electron barrier": {"bar": "missed, with an error in a change of substrate of 0.63 eV, against a bar of 0.40 and 1.31 for predicting no change", "least_change_taken_as_resolved": "0.65 eV"}, "hole barrier": {"bar": "missed, with an error in a change of substrate of 0.80 eV, against a bar of 0.40 and 1.71 for predicting no change", "least_change_taken_as_resolved": "0.8 eV"}}, "failed": {"a barrier's change between two metals on one substrate": "an error of 0.44 eV, against a bar of 0.40 and 0.38 for predicting no change", "work of separation": "an error in a change of 1.04 J/m², against a bar of 0.45 and 0.54 for predicting no change"}}, "known_limit": "Against measurements of liquid metals on crystals with a gap, this method's works of separation did worse than predicting no change. They are those of ideal, clean faces, and can be many times the measured ones, above all on diamond, SiC and nitrides.", "warnings": ["Only those faces of Ba₂TiSi₂O₈ that have small cells were tried, so it may have one of lower energy.", "Nothing tests how far the two crystals would react in time, or whether this interface could be grown. Other faces, endings or oxygen contents can give very different values."], "substrate": {"formula": "Ba2TiSi2O8", "space_group": "P4bm", "lattice_lengths_A": [8.534, 8.534, 5.156], "face": "(100)", "cells_in_the_ending": 1, "outer_planes_before_relaxing": "O, Ba at 1.0 Å, SiO at 1.4 Å, O at 1.8 Å", "on_the_relaxed_bare_face": "each element's outermost atom lies at a depth of 0.0 Å for O, 0.8 Å for Ba, 1.2 Å for Si and 2.6 Å for Ti", "hse06_gap_eV": 5.86, "r2scan_rvv10_gap_without_spin_orbit_coupling_eV": 4.41, "spin_orbit_coupling_included": true, "bare_ionisation_energy_eV": 7.6, "bare_electron_affinity_eV": 1.73}, "film": {"formula": "Ni3P", "space_group": "I-4", "lattice_lengths_A": [8.844, 8.844, 4.317], "face": "(101)", "cells_in_the_ending": 1, "outer_planes_before_relaxing": "Ni₂, P at 0.6 Å, Ni₃ at 1.2 Å, P at 1.4 Å (the cut goes through a plane of Ni₃, and leaves it partly filled, with Ni₂)", "on_the_relaxed_bare_face": "each element's outermost atom lies at a depth of 0.0 Å for Ni and 0.5 Å for P", "note": "The lattice lengths are the unstrained crystal's, and the bare levels the strained film's.", "bare_work_function_eV": 4.79}, "fit": "2 cells of Ni₃P(101) on 2 of Ba₂TiSi₂O₈(100), with [010] along [010], in 88.0 Å² and 226 atoms; the film is strained by +4.8% and −3.5% in the plane and −0.2% along its normal", "values": {"electron_barrier_eV": 1.64, "hole_barrier_eV": 4.22, "work_of_separation_J_per_m2": 0.95, "shortest_distance_across_A": 1.88, "interface_dipole_eV": 1.42}, "standard_errors": {"work_of_separation_J_per_m2": 0.1, "electron_barrier_eV": 0.08, "hole_barrier_eV": 0.08, "interface_dipole_eV": 0.19, "shortest_distance_across_A": 0.1}, "definitions": {"electron_barrier_eV": "The substrate's conduction edge less the Fermi level.", "hole_barrier_eV": "The Fermi level less the substrate's valence edge.", "work_of_separation_J_per_m2": "The energy to part the interface into two relaxed slabs, with the film still strained.", "shortest_distance_across_A": "The shortest distance between an atom of the substrate and one of the film.", "interface_dipole_eV": "How far joining raises the film's levels against the substrate's, from where a common vacuum level puts them.", "standard_errors": "Rough allowances for tied endings, a field in a slab, charge in r²SCAN's bands or a semimetal's gap on the k-mesh. They aren't statistical, and leave out the method's own error."}, "search": ["the learned potential PET-MAD, with D3's dispersion, relaxed 96 placings of 3 pairs of endings, and has a work of separation of 1.02 J/m² for this one", "Ba₂TiSi₂O₈ ends, before relaxing and in one cell of its face, in O, Ba at 1.0 Å, SiO at 1.4 Å, O at 1.8 Å", "Ni₃P ends, before relaxing and in one cell of its face, in Ni₂, P at 0.6 Å, Ni₃ at 1.2 Å, P at 1.4 Å (the cut goes through a plane of Ni₃, and leaves it partly filled, with Ni₂)"], "other_endings": ["in the same DFT with Ni₃P ending in NiP, Ni₃ at 0.7 Å, Ni₂ at 1.2 Å, P at 1.7 Å, which ranks 0.03 J/m² behind: electron barrier 1.47 eV, hole barrier 4.39 eV, dipole +1.80 eV and work of separation 0.76 J/m², with a bare work function of 5.00 eV for Ni₃P and P–O nearest across (its joined cell's furthest atom, of O, moved 0.96 Å)", "in the same DFT with Ni₃P ending in Ni₃, P at 0.3 Å, NiP at 0.7 Å, Ni₂ at 1.2 Å, which ranks 0.08 J/m² behind: electron barrier 1.51 eV, hole barrier 4.35 eV, dipole +1.61 eV and work of separation 0.84 J/m², with a bare work function of 4.85 eV for Ni₃P and Ni–O nearest across (its joined cell's furthest atom, of O, moved 0.58 Å)", "another pair of endings ties with the first, in this ranking or in the potential's alone, so its values could have come first"], "bonding": "shortest distance across 1.88 Å (Ni–O, the film's atom first); contacts within 1.17 times their covalent radii and 0.7 Å of both atoms' shortest: Ni–O 4.5 per nm² at 1.88–2.16 Å, Ni–Ba 3.4 per nm² at 3.17–3.64 Å, P–Ba 1.1 per nm² at 3.26 Å", "structure": {"cell_A": [[0.0, 8.534, 0.0], [-10.313, 0.0, 0.0], [0.0, 0.0, 48.0]], "symbols": "O Ba Si O O Ti O O O O Si Ba O O Ba Si O O Ti O O O O Si Ba O O Ba Si O O Ti O O O O Si Ba O O Ba Si O O Ti O O O O Si Ba O O Ba Si O O Ti O O O O Si Ba O O Ba Si O O Ti O O O O Si Ba O O Ba Si O O Ti O O O O Si Ba O O Ba Si O O Ti O O O O Si Ba O O Ba Si O O Ti O O O O Si Ba O O Ba Si O O Ti O O O O Si Ba O Ni Ni Ni Ni P Ni Ni Ni P P Ni Ni Ni P Ni Ni Ni Ni Ni Ni P Ni Ni Ni P P Ni Ni Ni P Ni Ni Ni Ni Ni Ni P Ni Ni Ni P P Ni Ni Ni P Ni Ni Ni Ni Ni Ni P Ni Ni Ni P P Ni Ni Ni P Ni Ni Ni Ni Ni Ni P Ni Ni Ni P P Ni Ni Ni P Ni Ni Ni Ni Ni Ni P Ni Ni Ni P P Ni Ni Ni P Ni Ni", "substrate_atoms": 130, "positions_from_the_learned_potential_A": [[-2.17, 4.75, 7.12], [-0.14, 3.49, 7.86], [-2.71, 5.61, 8.34], [-4.29, 5.6, 8.54], [-2.14, 7.14, 8.62], [-2.57, 0.08, 9.7], [-4.22, 0.11, 9.98], [-2.07, 4.7, 9.69], [-2.0, 1.97, 9.7], [-4.22, 3.3, 10.46], [-2.62, 3.33, 10.46], [-10.3, 5.88, 10.95], [-1.87, 7.96, 11.31], [-1.98, 3.44, 11.96], [-10.3, 1.59, 12.26], [-2.54, 7.44, 12.72], [-4.11, 7.46, 12.77], [-1.83, 6.03, 13.11], [-2.39, 4.27, 13.77], [-4.09, 4.27, 13.77], [-1.91, 0.0, 13.77], [-1.83, 2.5, 14.42], [-4.1, 1.07, 14.84], [-2.51, 1.09, 14.86], [-0.01, 7.06, 15.24], [-1.83, 4.93, 15.53], [-1.83, 0.66, 16.27], [-0.01, 2.79, 16.55], [-2.51, 5.36, 16.94], [-4.1, 5.34, 16.96], [-1.83, 6.77, 17.37], [-2.39, 0.0, 18.03], [-4.09, 0.0, 18.03], [-1.91, 4.27, 18.03], [-1.83, 1.77, 18.69], [-4.1, 3.19, 19.11], [-2.51, 3.17, 19.13], [-0.01, 5.75, 19.51], [-1.83, 7.88, 19.8], [-1.83, 3.61, 20.53], [-0.01, 1.48, 20.82], [-2.51, 7.44, 21.21], [-4.1, 7.46, 21.23], [-1.83, 6.03, 21.64], [-2.39, 4.27, 22.3], [-4.09, 4.27, 22.3], [-1.91, 0.0, 22.3], [-1.83, 2.5, 22.96], [-4.12, 1.08, 23.31], [-2.54, 1.09, 23.35], [-0.0, 6.99, 23.74], [-1.93, 5.04, 24.14], [-1.89, 0.61, 24.78], [-0.03, 2.81, 24.92], [-2.58, 5.26, 25.62], [-4.18, 5.28, 25.59], [-1.95, 6.64, 26.31], [-2.58, 8.5, 26.42], [-4.24, 8.44, 26.17], [-2.01, 3.97, 26.51], [-2.18, 1.47, 27.45], [-4.24, 3.18, 27.7], [-2.66, 3.0, 27.77], [-10.17, 5.31, 27.93], [-1.91, 3.66, 29.06], [-7.33, 4.75, 7.12], [-5.3, 3.49, 7.86], [-7.86, 5.61, 8.34], [-9.45, 5.6, 8.54], [-7.29, 7.14, 8.62], [-7.72, 0.08, 9.7], [-9.38, 0.11, 9.98], [-7.22, 4.7, 9.69], [-7.16, 1.97, 9.7], [-9.37, 3.3, 10.46], [-7.78, 3.33, 10.46], [-5.14, 5.88, 10.95], [-7.03, 7.96, 11.31], [-7.14, 3.44, 11.96], [-5.15, 1.59, 12.26], [-7.69, 7.44, 12.72], [-9.27, 7.46, 12.77], [-6.99, 6.03, 13.11], [-7.55, 4.27, 13.77], [-9.25, 4.27, 13.77], [-7.06, 0.0, 13.77], [-6.99, 2.5, 14.42], [-9.26, 1.07, 14.84], [-7.67, 1.09, 14.86], [-5.17, 7.06, 15.24], [-6.99, 4.93, 15.53], [-6.99, 0.66, 16.27], [-5.17, 2.79, 16.55], [-7.67, 5.36, 16.94], [-9.26, 5.34, 16.96], [-6.99, 6.77, 17.37], [-7.55, 0.0, 18.03], [-9.25, 0.0, 18.03], [-7.06, 4.27, 18.03], [-6.99, 1.77, 18.69], [-9.26, 3.19, 19.11], [-7.67, 3.17, 19.13], [-5.17, 5.75, 19.51], [-6.99, 7.88, 19.8], [-6.99, 3.61, 20.53], [-5.17, 1.48, 20.82], [-7.67, 7.44, 21.21], [-9.26, 7.46, 21.23], [-6.99, 6.03, 21.64], [-7.55, 4.27, 22.3], [-9.25, 4.27, 22.3], [-7.06, 0.0, 22.3], [-6.99, 2.5, 22.96], [-9.26, 1.05, 23.34], [-7.67, 1.09, 23.37], [-5.1, 6.95, 23.73], [-6.99, 5.09, 24.04], [-7.04, 0.59, 24.81], [-5.04, 2.69, 25.16], [-7.71, 5.16, 25.48], [-9.3, 5.26, 25.42], [-7.11, 6.48, 26.33], [-7.67, 8.38, 26.42], [-9.31, 8.25, 26.22], [-7.32, 3.64, 26.1], [-7.33, 1.38, 27.64], [-9.56, 2.86, 27.32], [-8.0, 2.91, 27.49], [-5.29, 5.44, 28.19], [-7.57, 4.12, 28.48], [-8.69, 4.31, 40.88], [-5.7, 1.6, 40.88], [-8.25, 1.9, 40.74], [-9.8, 8.23, 40.35], [-6.75, 3.45, 40.48], [-8.44, 6.43, 39.78], [-0.23, 2.85, 39.66], [-7.23, 0.24, 39.3], [-9.94, 4.91, 39.24], [-9.23, 1.21, 38.96], [-6.37, 4.94, 38.89], [-8.31, 3.31, 38.67], [-5.88, 2.41, 38.53], [-1.93, 2.64, 38.17], [-9.11, 7.95, 37.73], [-8.62, 5.45, 37.48], [-0.52, 4.25, 37.3], [-7.73, 1.55, 37.12], [-10.28, 1.86, 37.07], [-6.56, 3.96, 36.61], [-8.71, 3.44, 36.48], [-5.16, 2.13, 35.99], [-2.21, 2.82, 35.93], [-9.17, 0.23, 35.44], [-6.72, 0.66, 35.41], [-0.83, 1.16, 35.07], [-8.25, 4.94, 34.99], [-10.3, 3.25, 34.89], [-7.81, 2.4, 34.71], [-9.03, 6.91, 34.28], [-5.88, 3.64, 33.89], [-0.22, 5.41, 33.67], [-7.6, 8.48, 33.5], [-9.6, 1.49, 33.24], [-1.82, 1.83, 33.15], [-8.42, 3.99, 32.76], [-0.28, 3.42, 32.61], [-7.19, 2.02, 32.18], [-4.07, 2.74, 32.04], [-5.82, 4.54, 31.61], [-8.65, 0.56, 31.35], [-7.86, 5.56, 31.26], [-10.05, 4.99, 31.15], [-1.72, 3.07, 30.94], [-9.61, 2.43, 30.93], [-5.83, 2.58, 30.62], [-7.72, 3.68, 30.29], [-7.3, 1.21, 29.78], [-3.54, 0.05, 40.88], [-0.54, 5.87, 40.88], [-3.1, 6.16, 40.74], [-4.64, 3.97, 40.35], [-1.59, 7.72, 40.48], [-3.28, 2.16, 39.78], [-5.39, 7.12, 39.66], [-2.07, 4.5, 39.3], [-4.79, 0.64, 39.24], [-4.07, 5.47, 38.96], [-1.22, 0.67, 38.89], [-3.15, 7.57, 38.67], [-0.73, 6.68, 38.53], [-7.08, 6.91, 38.17], [-3.95, 3.68, 37.73], [-3.46, 1.18, 37.48], [-5.67, 8.51, 37.3], [-2.57, 5.82, 37.12], [-5.12, 6.13, 37.07], [-1.4, 8.23, 36.61], [-3.56, 7.7, 36.48], [-0.01, 6.4, 35.99], [-7.37, 7.09, 35.93], [-4.02, 4.5, 35.44], [-1.54, 4.92, 35.41], [-5.99, 5.43, 35.1], [-3.06, 0.69, 34.98], [-5.15, 7.59, 34.94], [-2.62, 6.68, 34.74], [-3.87, 2.63, 34.28], [-0.72, 7.93, 33.83], [-5.4, 1.17, 33.66], [-2.43, 4.17, 33.49], [-4.48, 5.85, 33.37], [-6.99, 6.14, 33.24], [-3.34, 8.3, 32.79], [-5.48, 7.75, 32.65], [-2.07, 6.35, 32.3], [-9.27, 7.12, 32.06], [-0.67, 0.33, 31.43], [-3.59, 4.82, 31.63], [-2.73, 1.15, 31.15], [-4.92, 0.64, 30.99], [-6.98, 7.55, 31.07], [-4.51, 6.68, 31.02], [-0.77, 6.86, 30.64], [-2.64, 7.81, 30.22], [-2.22, 5.3, 30.08]], "relaxed_positions_A": [[-2.17, 4.75, 7.12], [-0.14, 3.49, 7.86], [-2.71, 5.61, 8.34], [-4.29, 5.6, 8.54], [-2.14, 7.14, 8.62], [-2.57, 0.08, 9.7], [-4.22, 0.11, 9.98], [-2.07, 4.7, 9.69], [-2.0, 1.97, 9.7], [-4.22, 3.3, 10.46], [-2.62, 3.33, 10.46], [-10.3, 5.88, 10.95], [-1.87, 7.96, 11.31], [-1.98, 3.44, 11.96], [-10.3, 1.59, 12.26], [-2.54, 7.44, 12.72], [-4.11, 7.46, 12.77], [-1.83, 6.03, 13.11], [-2.39, 4.27, 13.77], [-4.09, 4.27, 13.77], [-1.91, 0.0, 13.77], [-1.83, 2.5, 14.42], [-4.1, 1.07, 14.84], [-2.51, 1.09, 14.86], [-0.01, 7.06, 15.24], [-1.83, 4.93, 15.53], [-1.83, 0.66, 16.27], [-0.01, 2.79, 16.55], [-2.51, 5.36, 16.94], [-4.1, 5.34, 16.96], [-1.83, 6.77, 17.37], [-2.39, 0.0, 18.03], [-4.09, 0.0, 18.03], [-1.91, 4.27, 18.03], [-1.83, 1.77, 18.69], [-4.1, 3.19, 19.11], [-2.51, 3.17, 19.13], [-0.01, 5.75, 19.51], [-1.83, 7.88, 19.8], [-1.83, 3.61, 20.53], [-0.01, 1.48, 20.82], [-2.51, 7.44, 21.21], [-4.1, 7.46, 21.23], [-1.83, 6.03, 21.64], [-2.39, 4.27, 22.3], [-4.09, 4.27, 22.3], [-1.91, 0.0, 22.3], [-1.83, 2.5, 22.96], [-4.12, 1.09, 23.3], [-2.54, 1.09, 23.36], [-0.02, 7.04, 23.8], [-1.93, 5.02, 24.11], [-1.9, 0.61, 24.78], [-0.04, 2.81, 24.94], [-2.59, 5.26, 25.59], [-4.18, 5.28, 25.56], [-1.94, 6.65, 26.24], [-2.58, 8.5, 26.44], [-4.24, 8.45, 26.14], [-2.02, 3.99, 26.49], [-2.19, 1.5, 27.42], [-4.25, 3.21, 27.67], [-2.67, 3.03, 27.76], [-10.19, 5.31, 27.94], [-1.93, 3.7, 29.04], [-7.33, 4.75, 7.12], [-5.3, 3.49, 7.86], [-7.86, 5.61, 8.34], [-9.45, 5.6, 8.54], [-7.29, 7.14, 8.62], [-7.72, 0.08, 9.7], [-9.38, 0.11, 9.98], [-7.22, 4.7, 9.69], [-7.16, 1.97, 9.7], [-9.37, 3.3, 10.46], [-7.78, 3.33, 10.46], [-5.14, 5.88, 10.95], [-7.03, 7.96, 11.31], [-7.14, 3.44, 11.96], [-5.15, 1.59, 12.26], [-7.69, 7.44, 12.72], [-9.27, 7.46, 12.77], [-6.99, 6.03, 13.11], [-7.55, 4.27, 13.77], [-9.25, 4.27, 13.77], [-7.06, 0.0, 13.77], [-6.99, 2.5, 14.42], [-9.26, 1.07, 14.84], [-7.67, 1.09, 14.86], [-5.17, 7.06, 15.24], [-6.99, 4.93, 15.53], [-6.99, 0.66, 16.27], [-5.17, 2.79, 16.55], [-7.67, 5.36, 16.94], [-9.26, 5.34, 16.96], [-6.99, 6.77, 17.37], [-7.55, 0.0, 18.03], [-9.25, 0.0, 18.03], [-7.06, 4.27, 18.03], [-6.99, 1.77, 18.69], [-9.26, 3.19, 19.11], [-7.67, 3.17, 19.13], [-5.17, 5.75, 19.51], [-6.99, 7.88, 19.8], [-6.99, 3.61, 20.53], [-5.17, 1.48, 20.82], [-7.67, 7.44, 21.21], [-9.26, 7.46, 21.23], [-6.99, 6.03, 21.64], [-7.55, 4.27, 22.3], [-9.25, 4.27, 22.3], [-7.06, 0.0, 22.3], [-6.99, 2.5, 22.96], [-9.26, 1.06, 23.33], [-7.67, 1.09, 23.38], [-5.12, 6.99, 23.78], [-7.01, 5.09, 24.02], [-7.03, 0.58, 24.82], [-5.06, 2.67, 25.2], [-7.73, 5.17, 25.46], [-9.32, 5.28, 25.41], [-7.1, 6.48, 26.29], [-7.65, 8.39, 26.46], [-9.29, 8.27, 26.21], [-7.34, 3.66, 26.08], [-7.32, 1.43, 27.6], [-9.58, 2.87, 27.31], [-8.01, 2.93, 27.48], [-5.32, 5.47, 28.17], [-7.6, 4.14, 28.47], [-8.68, 4.31, 40.9], [-5.69, 1.59, 40.89], [-8.24, 1.89, 40.75], [-9.78, 8.23, 40.36], [-6.73, 3.44, 40.5], [-8.42, 6.42, 39.79], [-0.21, 2.84, 39.67], [-7.21, 0.23, 39.31], [-9.93, 4.91, 39.25], [-9.21, 1.2, 38.97], [-6.36, 4.93, 38.9], [-8.3, 3.3, 38.69], [-5.87, 2.41, 38.54], [-1.91, 2.64, 38.18], [-9.09, 7.94, 37.74], [-8.6, 5.44, 37.49], [-0.5, 4.24, 37.31], [-7.71, 1.54, 37.13], [-10.26, 1.85, 37.08], [-6.54, 3.95, 36.62], [-8.7, 3.43, 36.49], [-5.15, 2.13, 36.0], [-2.2, 2.82, 35.94], [-9.16, 0.23, 35.46], [-6.71, 0.66, 35.42], [-0.81, 1.15, 35.09], [-8.24, 4.95, 34.99], [-10.29, 3.25, 34.89], [-7.81, 2.39, 34.73], [-9.02, 6.91, 34.28], [-5.88, 3.64, 33.91], [-0.22, 5.42, 33.67], [-7.58, 8.48, 33.5], [-9.58, 1.49, 33.22], [-1.8, 1.82, 33.16], [-8.41, 3.97, 32.77], [-0.27, 3.41, 32.62], [-7.16, 2.02, 32.18], [-4.06, 2.7, 32.04], [-5.83, 4.48, 31.64], [-8.62, 0.56, 31.32], [-7.86, 5.53, 31.27], [-10.07, 5.0, 31.18], [-1.72, 3.1, 30.96], [-9.6, 2.43, 30.93], [-5.82, 2.56, 30.58], [-7.73, 3.66, 30.28], [-7.25, 1.14, 29.74], [-3.52, 0.04, 40.9], [-0.53, 5.86, 40.89], [-3.08, 6.16, 40.75], [-4.63, 3.96, 40.36], [-1.58, 7.71, 40.5], [-3.27, 2.15, 39.79], [-5.37, 7.11, 39.67], [-2.06, 4.5, 39.31], [-4.77, 0.64, 39.25], [-4.06, 5.47, 38.97], [-1.2, 0.66, 38.9], [-3.14, 7.57, 38.69], [-0.71, 6.67, 38.54], [-7.07, 6.9, 38.18], [-3.93, 3.68, 37.74], [-3.45, 1.17, 37.49], [-5.66, 8.51, 37.31], [-2.56, 5.81, 37.13], [-5.11, 6.12, 37.08], [-1.39, 8.22, 36.62], [-3.54, 7.7, 36.49], [0.01, 6.4, 36.0], [-7.36, 7.08, 35.94], [-4.0, 4.49, 35.46], [-1.54, 4.91, 35.42], [-5.97, 5.44, 35.12], [-3.05, 0.69, 34.99], [-5.14, 7.59, 34.95], [-2.6, 6.68, 34.76], [-3.86, 2.63, 34.29], [-0.7, 7.93, 33.82], [-5.39, 1.17, 33.66], [-2.42, 4.16, 33.5], [-4.46, 5.85, 33.37], [-6.98, 6.13, 33.23], [-3.33, 8.29, 32.79], [-5.47, 7.74, 32.64], [-2.07, 6.32, 32.32], [-9.25, 7.12, 32.05], [-0.66, 0.34, 31.43], [-3.6, 4.79, 31.64], [-2.72, 1.16, 31.15], [-4.93, 0.61, 30.98], [-6.98, 7.53, 31.06], [-4.53, 6.64, 31.01], [-0.79, 6.86, 30.65], [-2.67, 7.8, 30.24], [-2.26, 5.31, 30.09]], "largest_force_eV_per_A": 0.065}, "run_times": ["structure search with the learned potential PET-MAD and D3 (226 atoms): 752 s on 16 vCPUs (Intel Xeon).", "r²SCAN+rVV10 potentials and edges of a bulk crystal in our DFT code (26 atoms): 10 s on 16 vCPUs (AMD EPYC).", "HSE06 band edges of a bulk crystal in our DFT code (26 atoms): 10 s on 60 vCPUs (AMD EPYC).", "r²SCAN+rVV10 relaxation of a slab in our DFT code, 7 runs (96 to 226 atoms): 72 to 836 s each on 16 vCPUs (AMD EPYC, Intel Xeon).", "r²SCAN+rVV10 single point of a slab in our DFT code, 3 runs (226 atoms): 355 to 569 s each on 60 vCPUs (Intel Xeon).", "r²SCAN+rVV10 single point of a slab in our DFT code, 4 runs (96 to 130 atoms): 119 to 145 s each on 16 vCPUs (AMD EPYC)."]}